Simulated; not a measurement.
{"title": "He dissolved in WC, between its sites and at its vacancies", "series": ["He in conducting carbides, at vacancies", "He in conducting carbides, between the sites", "Light impurities in WC, at C vacancies", "Light impurities in WC, at W vacancies", "Light impurities in WC, between the sites"], "method": "Plane-wave PAW DFT in VASP 6.6.1, in a neutral periodic cell of the ideal crystal, of fixed size, with no spin–orbit coupling. The supercells have no spin, though PBEsol tested the guest's main structures for a moment. The learned potentials PET-MAD-S 1.6 and PET-OMAD-S 1.0 proposed structures and shaped the optimiser's steps, and give none of the values. r²SCAN relaxed them with quicker settings: a coarse 2×2×2 k-mesh, a smearing of 0.2 eV, a cutoff of 400 eV, and softer PAW datasets, some with fewer semicore shells. Those also gave the guest's force constants, by central differences with the host held still. Its final energies are single points at 500 eV, with the recommended or harder datasets, on a 5×5×5 mesh in the coarse mesh's density (Harris's energy), extrapolated from a smearing of 0.1 eV to none. For those each structure was given any symmetry that it had within 0.1 Å, and stretched to those datasets' lattice, which was relaxed at 800 eV. r²SCAN+rVV10, PBEsol and RPBE gave single points at those structures on the coarse mesh, stretched to each one's own lattice (for r²SCAN+rVV10 only to first order, by the pressure), and take r²SCAN's correction for the mesh and its force constants. Each relaxed its own gases and elements.", "search": "Each potential relaxed the guest from starts all over the crystal and within 2.8 Å of each vacancy, and shook the lowest forms. Forms with a neighbour of another element in the vacancy, and the guest at that neighbour's site, were also sought. r²SCAN screened the unlike low ones by single points, and relaxed the likeliest. A lower form can be missed, and the guest meets no other defect or guest. Twenty random cases were searched again, harder and from another seed but with the same potentials. They gave no lower interstitial, and one trap that was 0.04 eV lower. ", "definitions": "A solution energy is that of putting one guest atom in the crystal, in the lowest form found, and is positive where that costs energy. It's static unless it has the zero-point energies, of the guest and the gas alone. At a vacancy the guest may take the empty site or lie beside it, and the removed atom joins its own pure element (diamond; body-centred cubic W), so those energies are lower in a crystal that is poor in that element, and the sites are not for one equilibrium. A binding energy is that gained when an interstitial guest meets a vacancy that is already there. A solubility is the guests per host atom in equilibrium with 1 bar of each named gas, for an ideal gas and guests that don't meet. Above about −2 it only says how far the guest's activity must fall for the solution to be dilute, and any compound that the guest forms with the host would cap it. Values at a temperature count the guest's own harmonic vibrations and its equivalent places, but not the host's vibrations, expansion, melting or changes of phase, which can be worth a decade or two. A relaxation volume is the defect's swelling of the crystal at a fixed shape: the rise in the cell's pressure times its volume, over the bulk modulus for an even scaling of the perfect crystal. A free crystal's can differ much where the crystal is anisotropic or its atoms shift under pressure, and a small one even in sign. The strain energy is roughly what the even swelling would release, and hasn't been taken off.", "known_errors": "We found no sound measurement for this sort of guest and host, so these values are unchecked. In tests, a still finer mesh moved solution and binding energies by up to 0.07 eV (6%) in eight cases, harder datasets at 600 eV by up to 0.04 eV (1%) in six, and a self-consistent density moved five solution energies by up to 0.03 eV (1%). Seventeen metals' vacancies were within 3% of a second program's. The fine mesh's own correction can be 0.6 eV (20 to 60%), so the other methods, which borrow it, aren't wholly independent. The cell's size wasn't tested. Relaxation volumes come from the coarse mesh, and were up to 12% off for five interstitials, and probably about 20% for copper's vacancy, though one doubtful test gave 50%.", "host": {"name": "WC", "structure": "WC type", "space_group": "P-6m2 (187)", "r²SCAN lattice constants, Å": [2.917, 2.917, 2.839], "r²SCAN bulk modulus, under a uniform stretch with no relaxation, GPa": 405, "supercell": "128 sites, about 11 Å or more from their images", "formation energy, eV per atom": {"r²SCAN": -0.21, "r²SCAN+rVV10": -0.21, "PBEsol": -0.23, "RPBE": -0.19}, "r²SCAN mean Bader charges, e": {"W": 1.43, "C": -1.43}}, "forms": {"as an interstitial": {"solution energy, eV": {"from He gas": {"static": {"r²SCAN": 5.34, "r²SCAN+rVV10": 5.31, "PBEsol": 5.34, "RPBE": 5.66}, "with zero-point energies": {"r²SCAN": 5.47, "r²SCAN+rVV10": 5.45, "PBEsol": 5.48, "RPBE": 5.8}}}, "agreement": "r²SCAN, r²SCAN+rVV10, PBEsol and RPBE put the static solution energy from He gas from 5.31 to 5.66 eV, a spread of 7% of r²SCAN's value.", "log₁₀ of the solubility in this form": {"under He": {"100 °C": {"r²SCAN": -79.7, "r²SCAN+rVV10": -79.4, "PBEsol": -79.8, "RPBE": -84.1}, "400 °C": {"r²SCAN": -47.1, "r²SCAN+rVV10": -47.0, "PBEsol": -47.2, "RPBE": -49.6}, "800 °C": {"r²SCAN": -32.1, "r²SCAN+rVV10": -31.9, "PBEsol": -32.1, "RPBE": -33.6}}}, "r²SCAN's lowest form": {"form": "The guest lies 1.68 Å from the nearest site, which is one of W.", "guest's nearest atoms' distances, Å": {"W": [1.83, 1.83, 1.83], "C": [2.22, 2.22, 2.22, 2.22, 2.22, 2.22]}, "guest's Bader charge, e": -0.09, "guest's Bader volume, Å³": 3.0, "quanta of the guest's vibrations, meV": [32, 117, 117], "relaxation volume, Å³": 4.3, "strain energy of the fixed cell, eV": 0.02, "atoms around the guest (x y z from it, Å)": "W -1.58 -0.91 0.00; W 1.58 -0.91 0.00; W 0.00 1.83 0.00; C -1.49 0.86 1.42; C -1.49 0.86 -1.42; C 1.49 0.86 1.42; C 1.49 0.86 -1.42; C 0.00 -1.72 1.42; C 0.00 -1.72 -1.42; W -1.46 -0.84 2.84; W -1.46 -0.84 -2.84; W 1.46 -0.84 2.84; W 1.46 -0.84 -2.84; W 0.00 1.68 2.84; W 0.00 1.68 -2.84; W -2.93 1.69 0.00; W 2.93 1.69 0.00; W 0.00 -3.38 0.00"}}, "at the C vacancy": {"lone vacancy's formation energy, eV": {"r²SCAN": 2.55, "r²SCAN+rVV10": 2.63, "PBEsol": 2.61, "RPBE": 2.36}, "solution energy, with the making of the vacancy, eV": {"from He gas": {"static": {"r²SCAN": 6.5, "r²SCAN+rVV10": 6.54, "PBEsol": 6.34, "RPBE": 6.48}, "with zero-point energies": {"r²SCAN": 6.59, "r²SCAN+rVV10": 6.63, "PBEsol": 6.43, "RPBE": 6.57}}}, "binding energy, eV": {"static": {"r²SCAN": 1.39, "r²SCAN+rVV10": 1.4, "PBEsol": 1.62, "RPBE": 1.55}, "with zero-point energies": {"r²SCAN": 1.43, "r²SCAN+rVV10": 1.44, "PBEsol": 1.66, "RPBE": 1.59}}, "agreement": "r²SCAN, r²SCAN+rVV10, PBEsol and RPBE put the static binding energy from 1.39 to 1.62 eV, a spread of 17% of r²SCAN's value.", "log₁₀ of the vacancies per host atom that would trap half of the guests": {"100 °C": {"r²SCAN": -20.5, "r²SCAN+rVV10": -20.6, "PBEsol": -23.6, "RPBE": -22.6}, "400 °C": {"r²SCAN": -12.0, "r²SCAN+rVV10": -12.0, "PBEsol": -13.7, "RPBE": -13.1}, "800 °C": {"r²SCAN": -8.0, "r²SCAN+rVV10": -8.1, "PBEsol": -9.1, "RPBE": -8.8}}, "in r²SCAN": {"form": "The guest lies 0.8 Å from the nearest site, which is one of C. Site with no atom of its own within 0.7 Å: C (0.8 Å from the guest).", "guest's nearest atoms' distances, Å": {"W": [1.88, 1.88, 2.39, 2.39], "C": [2.16]}, "guest's Bader charge, e": -0.12, "guest's Bader volume, Å³": 3.6, "quanta of the guest's vibrations, meV": [35, 47, 106], "relaxation volume, Å³": 2.4, "strain energy of the fixed cell, eV": 0.01, "atoms around the guest (x y z from it, Å)": "W 0.73 0.90 -1.48; W 0.73 0.90 1.48; C 2.16 0.04 0.00; W -0.84 -1.69 -1.46; W -0.84 -1.69 1.46; C 0.61 -2.47 0.00; C 0.68 2.52 0.00; W -2.29 0.84 -1.44; W -2.29 0.84 1.44; C -0.80 0.01 2.82; C -0.80 0.01 -2.82; W 2.11 -1.65 -1.42; W 2.11 -1.65 1.42; C -2.25 2.50 0.00; C -2.26 -2.51 0.00"}}, "at the W vacancy": {"lone vacancy's formation energy, eV": {"r²SCAN": 6.42, "r²SCAN+rVV10": 6.64, "PBEsol": 6.71, "RPBE": 6.02}, "solution energy, with the making of the vacancy, eV": {"from He gas": {"static": {"r²SCAN": 7.88, "r²SCAN+rVV10": 8.04, "PBEsol": 8.07, "RPBE": 7.63}, "with zero-point energies": {"r²SCAN": 7.99, "r²SCAN+rVV10": 8.15, "PBEsol": 8.18, "RPBE": 7.74}}}, "binding energy, eV": {"static": {"r²SCAN": 3.88, "r²SCAN+rVV10": 3.91, "PBEsol": 3.98, "RPBE": 4.06}, "with zero-point energies": {"r²SCAN": 3.9, "r²SCAN+rVV10": 3.94, "PBEsol": 4.01, "RPBE": 4.08}}, "agreement": "r²SCAN, r²SCAN+rVV10, PBEsol and RPBE put the static binding energy from 3.88 to 4.06 eV, a spread of 5% of r²SCAN's value.", "log₁₀ of the vacancies per host atom that would trap half of the guests": {"100 °C": {"r²SCAN": -52.9, "r²SCAN+rVV10": -53.4, "PBEsol": -54.3, "RPBE": -55.4}, "400 °C": {"r²SCAN": -29.5, "r²SCAN+rVV10": -29.7, "PBEsol": -30.2, "RPBE": -30.8}, "800 °C": {"r²SCAN": -18.6, "r²SCAN+rVV10": -18.8, "PBEsol": -19.1, "RPBE": -19.4}}, "in r²SCAN": {"form": "The guest is on a site of W, 0.0 Å from its centre.", "guest's nearest atoms' distances, Å": {"C": [2.33, 2.33, 2.33, 2.33, 2.33, 2.33], "W": [2.77, 2.77, 2.9, 2.9, 2.9, 2.9, 2.9, 2.9]}, "guest's Bader charge, e": -0.1, "guest's Bader volume, Å³": 5.0, "quanta of the guest's vibrations, meV": [68, 68, 85], "relaxation volume, Å³": -0.6, "strain energy of the fixed cell, eV": 0.0, "atoms around the guest (x y z from it, Å)": "C 0.00 1.80 1.48; C 0.00 1.80 -1.48; C 1.55 -0.90 1.48; C 1.55 -0.90 -1.48; C -1.55 -0.90 1.48; C -1.55 -0.90 -1.48; W 0.00 0.00 2.77; W 0.00 0.00 -2.77; W 2.90 -0.03 0.00; W -2.90 -0.03 0.00; W -1.42 2.52 0.00; W 1.42 2.52 0.00; W 1.48 -2.49 0.00; W -1.48 -2.49 0.00"}}}, "run_times": ["a perfect crystal, relaxed in r²SCAN in VASP, 4 runs (1 to 2 atoms): 68 to 289 s each on 32 vCPUs (AMD EPYC, Intel Xeon).", "a perfect crystal, relaxed in PBEsol in VASP, 3 runs (1 to 2 atoms): 49 to 114 s each on 32 vCPUs (AMD EPYC).", "a perfect crystal, relaxed in RPBE in VASP, 3 runs (1 to 2 atoms): 35 to 168 s each on 32 vCPUs (AMD EPYC, Intel Xeon).", "a perfect crystal, relaxed in r²SCAN+rVV10 in VASP, 3 runs (1 to 2 atoms): 68 to 114 s each on 32 vCPUs (AMD EPYC).", "a reference gas, relaxed in r²SCAN in VASP, with its vibrations (1 atoms): 48 s on 16 vCPUs (AMD EPYC).", "a reference gas, relaxed in PBEsol in VASP, with its vibrations (1 atoms): 33 s on 16 vCPUs (AMD EPYC).", "a reference gas, relaxed in RPBE in VASP, with its vibrations (1 atoms): 43 s on 16 vCPUs (AMD EPYC).", "a reference gas, relaxed in r²SCAN+rVV10 in VASP, with its vibrations (1 atoms): 65 s on 16 vCPUs (AMD EPYC).", "single points in r²SCAN and r²SCAN+rVV10 in VASP, with Bader charges by critic2, and r²SCAN's levels on the fine mesh, 9 runs (127 to 129 atoms): 2,563 to 7,831 s each on 32 vCPUs (AMD EPYC, Intel Xeon).", "a PBEsol single point in VASP, on the coarse mesh, 9 runs (127 to 129 atoms): 568 to 1,108 s each on 16 vCPUs (AMD EPYC, Intel Xeon).", "a RPBE single point in VASP, on the coarse mesh, 9 runs (127 to 129 atoms): 796 to 2,150 s each on 16 vCPUs (AMD EPYC, Intel Xeon).", "a search for forms and paths with the learned potential PET-MAD-S 1.6, which only proposes structures (129 atoms): 977 s on 8 vCPUs (AMD EPYC).", "a search for forms and paths with the learned potential PET-OMAD-S 1.0, which only proposes structures (129 atoms): 624 s on 8 vCPUs (AMD EPYC).", "the choice of the next runs, with any further paths from the learned potential PET-MAD-S 1.6, 8 runs: 1 to 54 s each on 4 vCPUs (AMD EPYC, Intel Xeon).", "a r²SCAN single point in VASP, to screen a proposed structure, 20 runs (127 to 129 atoms): 564 to 3,395 s each on 16 vCPUs (AMD EPYC, Intel Xeon).", "a r²SCAN relaxation in VASP, with the guest's force constants, 8 runs (128 to 129 atoms): 1,897 to 5,540 s each on 32 vCPUs (AMD EPYC, Intel Xeon).", "a r²SCAN search for a saddle in VASP, with the guest's force constants and a descent to its ends, 4 runs (129 atoms): 3,250 to 8,218 s each on 32 vCPUs (AMD EPYC, Intel Xeon).", "a r²SCAN search for a saddle in VASP, from an elastic band, with the guest's force constants and a descent to its ends (129 atoms): 6,146 s on 32 vCPUs (Intel Xeon).", "PBEsol single points in VASP, with and without spin, 4 runs (128 to 129 atoms): 1,413 to 2,581 s each on 16 vCPUs (AMD EPYC).", "a search for single sites' forms with the learned potential PET-MAD-S 1.6, which only proposes structures, 2 runs (127 atoms): 602 to 672 s each on 4 vCPUs (AMD EPYC).", "a search for single sites' forms with the learned potential PET-OMat-S 1.0, which only proposes structures, 2 runs (127 atoms): 500 to 505 s each on 4 vCPUs (AMD EPYC).", "a r²SCAN relaxation in VASP, 2 runs (127 atoms): 729 to 966 s each on 32 vCPUs (AMD EPYC).", "a search for the guest's forms at a vacancy with the learned potential PET-MAD-S 1.6, which only proposes structures, 4 runs (128 atoms): 169 to 495 s each on 8 vCPUs (AMD EPYC, Intel Xeon).", "a search for the guest's forms at a vacancy with the learned potential PET-OMAD-S 1.0, which only proposes structures, 2 runs (128 atoms): 161 to 486 s each on 8 vCPUs (AMD EPYC, Intel Xeon)."]}